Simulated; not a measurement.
{"series": "180° walls in monolayers of SnS's type, with X and S above, Sn and S below", "what_changes": "the element X", "about": "These values are gathered from the members' own records, and the series may have further members that aren't given here. A pair of members is compared in the methods that have both. The methods disagree on it if two put it in opposite orders, each by more than any stated margin, and it's otherwise too close to tell if one is within that margin. Signs are counted likewise. A percentage is null where the mean size is within the margin. Agreement between methods doesn't show that they're right.", "quantities": [{"quantity": "the lower wall's energy in the wider stripes, in meV/Å", "methods_and_checks": ["Plane-wave PAW DFT in VASP, for free-standing layers with static nuclei, each in its method's own structure. Each layer's type of structure is assumed, and it may never have been made in that form. These walls weren't checked against measurements."], "members": [{"member": "SnGeS₂ (Ge and S above, Sn and S below)", "r²SCAN+rVV10": 119.13, "PBEsol": 44.82, "LDA": 42.31}, {"member": "SnS", "note": "Its own record lists a doubt.", "r²SCAN+rVV10": 57.92}]}]}